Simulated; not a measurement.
{"formula": "GdSiO", "space_group": "R-3m", "property": "effective masses", "method": {"name": "r²SCAN without spin–orbit coupling or phonons, as the bare bands' conductivity masses, averaged over each edge's carriers at 300 K", "program": "The DFT code and BoltzTraP2 26.3.1", "known_error": "We have no test on magnets, whose masses depend strongly on the functional."}, "notes": ["A carrier's mass is the harmonic mean over directions.", "The distance to the next band is the least at one k-point, among the states within 0.1 eV of the edge.", "The masses are averaged over magnetic domains.", "Spin–orbit coupling on its heavy atoms can change the masses markedly.", "The moments are held in their order, which a real crystal may have lost at 300 K. Another order, even of nearly the same energy, can halve or double a heavy mass.", "The remaining notes are on the crystal's structure and ground state.", "r²SCAN can choose the wrong magnetic order, or give one to a crystal that really has none."], "structure": {"cell": {"a": 3.823, "c": 25.344}, "sites": [["Gd", "6c", 0, 0, 0.2244], ["Si", "6c", 0, 0, 0.3523], ["O", "6c", 0, 0, 0.1316]], "relaxed_in": "r²SCAN", "starting_structure": "a guess, made by putting other elements into another crystal's structure, and relaxing or resizing it with learned potentials"}, "values": {"electron_mass_mₑ": 0.6, "electron_masses_by_direction_mₑ": {"in the ab plane": 0.46, "along c": 1.6}, "electron_density_of_states_mass_mₑ": 1.3, "effective_density_of_conduction_states_at_300_K_per_cm3": 3.8e+19, "distance_to_the_next_conduction_band_of_its_spin_eV": 0.03, "hole_mass_mₑ": 1.0, "hole_masses_by_direction_mₑ": {"in the ab plane": 3.2, "along c": 0.45}, "hole_density_of_states_mass_mₑ": 2.4, "effective_density_of_valence_states_at_300_K_per_cm3": 9.3e+19, "distance_to_the_next_valence_band_of_its_spin_eV": 0.74}, "ground_state": {"method": "r²SCAN", "program": "dft", "energy_above_hull_meV_per_atom": 0, "magnetic_order": "antiferromagnetic"}, "notes_on_the_results": {"notes": ["The magnetic cell is twice as large as the crystal's primitive cell. That folds the bands, so the next band can be the same one, brought from another wavevector.", "The remaining notes are on the crystal's structure and ground state.", "At its size, the gap in r²SCAN is typically 20 to 40% too narrow, by our tests, and can be under half the real one."]}, "run_times": {"this_property": ["r²SCAN single point with band energies, 6 runs (12 atoms, 216 k-points, spin-polarised): from 11 s (bands at 1 k-point) to 38 s (bands at 320 k-points) on 16 vCPUs (AMD EPYC), summing to 2.5 min.", "BoltzTraP2, band interpolation and Boltzmann transport (12 atoms, 8 bands, 583 irreducible k-points): 6 s on 4 vCPUs (Intel Xeon).", "Together these used 41 vCPU-minutes."]}}